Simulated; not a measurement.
{"material": "AuAl", "structure_type": "space group P2_1/m", "space_group": "P2_1/m (11)", "method": "Plane-wave PAW DFT, on a perfect, fully ordered crystal. r²SCAN, PBEsol and RPBE each relaxed it at 0 K within its space group, and searched its primitive cell for a lower electronic or magnetic state. Each keeps its own lattice. The main method is r²SCAN, whose lattice and moments any further method takes, with no such search. Spin–orbit coupling is left out unless it's named. The values are thermal means at 295 K over the interpolated bands' Fermi surface, of both spins. ρλ is the resistivity times the mean free path if every state has the same path, and at equal specularity and reflection a lower one usually means that walls and grain boundaries cost less. Its mean is that of the mean conductivity. The ballistic conductance is per area of the named plane. Sheets are counted in the double-zone scheme where the space group sticks bands together. These values have no lab check of their own.", "conventional_cell_by_method": {"r²SCAN": {"a_A": 6.3251, "b_A": 3.4262, "c_A": 6.3448, "beta_deg": 92.23}, "PBEsol": {"a_A": 6.325, "b_A": 3.3436, "c_A": 6.3974, "beta_deg": 92.92}, "RPBE": {"a_A": 6.4464, "b_A": 3.4502, "c_A": 6.4727, "beta_deg": 92.14}}, "primitive_cell_in_r²SCAN": {"vectors_A": [[6.3251, 0.0, 0.0], [0.0, 3.4262, 0.0], [-0.2469, 0.0, 6.3399]], "fractional_sites": [["Al", 0.9211, 0.75, 0.8205], ["Al", 0.0789, 0.25, 0.1795], ["Al", 0.5538, 0.75, 0.3221], ["Al", 0.4462, 0.25, 0.6779], ["Au", 0.3095, 0.75, 0.9806], ["Au", 0.6905, 0.25, 0.0194], ["Au", 0.1875, 0.75, 0.5037], ["Au", 0.8125, 0.25, 0.4963]]}, "by_method": {"r²SCAN": {"rho_lambda_1e-16_ohm_m2": {"xx, along a": 19.3, "yy, along b": 15.1, "zz": 9.77, "xz": 0.981, "mean": 13.6}, "ballistic_conductance_1e15_S_m2": {"(001)": 0.644, "(100)": 0.41, "(010)": 0.483, "(110)": 0.495, "(101)": 0.562, "(011)": 0.552, "(111)": 0.542, "mean over all planes": 0.553}, "area_of_both_spins_per_A2": 22.5, "mean_speed_1e5_m_s": 11.8, "states_per_eV_and_atom": 0.215}, "PBEsol": {"rho_lambda_1e-16_ohm_m2": {"xx, along a": 18.4, "yy, along b": 14.9, "zz": 10.2, "xz": 0.903, "mean": 13.6}, "ballistic_conductance_1e15_S_m2": {"(001)": 0.627, "(100)": 0.425, "(010)": 0.494, "(110)": 0.504, "(101)": 0.556, "(011)": 0.547, "(111)": 0.541, "mean over all planes": 0.551}, "area_of_both_spins_per_A2": 22.5, "mean_speed_1e5_m_s": 11.3, "states_per_eV_and_atom": 0.223}, "RPBE": {"rho_lambda_1e-16_ohm_m2": {"xx, along a": 18.9, "yy, along b": 15.2, "zz": 9.7, "xz": 0.917, "mean": 13.5}, "ballistic_conductance_1e15_S_m2": {"(001)": 0.648, "(100)": 0.418, "(010)": 0.487, "(110)": 0.499, "(101)": 0.57, "(011)": 0.552, "(111)": 0.543, "mean over all planes": 0.556}, "area_of_both_spins_per_A2": 22.7, "mean_speed_1e5_m_s": 11.1, "states_per_eV_and_atom": 0.244}, "r²SCAN with spin–orbit coupling": {"rho_lambda_1e-16_ohm_m2": {"xx, along a": 20.1, "yy, along b": 15.4, "zz": 9.97, "xz": 0.913, "mean": 13.9}, "ballistic_conductance_1e15_S_m2": {"(001)": 0.632, "(100)": 0.398, "(010)": 0.473, "(110)": 0.484, "(101)": 0.549, "(011)": 0.54, "(111)": 0.53, "mean over all planes": 0.539}, "area_of_both_spins_per_A2": 22.0, "mean_speed_1e5_m_s": 11.3, "states_per_eV_and_atom": 0.218}, "LAK": {"rho_lambda_1e-16_ohm_m2": {"xx, along a": 19.2, "yy, along b": 15.2, "zz": 9.89, "xz": 0.987, "mean": 13.6}, "ballistic_conductance_1e15_S_m2": {"(001)": 0.637, "(100)": 0.411, "(010)": 0.48, "(110)": 0.494, "(101)": 0.559, "(011)": 0.548, "(111)": 0.539, "mean over all planes": 0.55}, "area_of_both_spins_per_A2": 22.4, "mean_speed_1e5_m_s": 11.9, "states_per_eV_and_atom": 0.212}, "TASK": {"rho_lambda_1e-16_ohm_m2": {"xx, along a": 19.5, "yy, along b": 15.2, "zz": 9.86, "xz": 0.838, "mean": 13.7}, "ballistic_conductance_1e15_S_m2": {"(001)": 0.635, "(100)": 0.405, "(010)": 0.475, "(110)": 0.488, "(101)": 0.559, "(011)": 0.55, "(111)": 0.542, "mean over all planes": 0.548}, "area_of_both_spins_per_A2": 22.3, "mean_speed_1e5_m_s": 12.7, "states_per_eV_and_atom": 0.198}, "HSE06": {"rho_lambda_1e-16_ohm_m2": {"xx, along a": 19.7, "yy, along b": 15.1, "zz": 9.95, "xz": 1.12, "mean": 13.7}, "ballistic_conductance_1e15_S_m2": {"(001)": 0.637, "(100)": 0.402, "(010)": 0.482, "(110)": 0.494, "(101)": 0.549, "(011)": 0.546, "(111)": 0.534, "mean over all planes": 0.546}, "area_of_both_spins_per_A2": 22.3, "mean_speed_1e5_m_s": 12.8, "states_per_eV_and_atom": 0.195}}, "mean_rho_lambda": {"range_across_methods_as_percent_of_their_mean": 3.2, "over_copper's_in_the_same_functional": {"r²SCAN": 2.06, "PBEsol": 2.09, "RPBE": 1.95, "r²SCAN with spin–orbit coupling": 2.11, "LAK": 2.07, "TASK": 2.08, "HSE06": 2.09}}, "sheets_in_r²SCAN_at_0_K_with_at_least_1_percent_of_the_area": [{"copies": 1, "form": "open", "percent_of_the_area": 43.0, "mean_speed_1e5_m_s": 11.4}, {"copies": 2, "form": "open", "percent_of_the_area": 47.0, "mean_speed_1e5_m_s": 12.0}, {"copies": 2, "form": "open", "percent_of_the_area": 9.7, "mean_speed_1e5_m_s": 11.9}], "percent_of_the_projected_states_within_0.1_eV_of_the_Fermi_level_in_r²SCAN": {"Al s": 17, "Al p": 51, "Al d": 1, "Au s": 10, "Au p": 7, "Au d": 14}, "run_times": ["r²SCAN relaxation of the crystal, with a search for lower electronic states, in the DFT code (8 atoms): 30 s on one H200.", "PBEsol relaxation of the crystal, with a search for lower electronic states, in the DFT code (8 atoms): 122 s on 32 vCPUs (AMD EPYC).", "RPBE relaxation of the crystal, with a search for lower electronic states, in the DFT code (8 atoms): 124 s on 32 vCPUs (AMD EPYC).", "r²SCAN Fermi surface, in the DFT code (8 atoms): 40 s on 16 vCPUs (AMD EPYC).", "PBEsol Fermi surface, in the DFT code (8 atoms): 20 s on 16 vCPUs (AMD EPYC).", "RPBE Fermi surface, in the DFT code (8 atoms): 25 s on 16 vCPUs (AMD EPYC).", "r²SCAN with spin–orbit coupling Fermi surface, in the DFT code (8 atoms): 103 s on 16 vCPUs (AMD EPYC).", "LAK Fermi surface, in the DFT code (8 atoms): 31 s on 16 vCPUs (AMD EPYC).", "TASK Fermi surface, in the DFT code (8 atoms): 34 s on 16 vCPUs (AMD EPYC).", "HSE06 Fermi surface, in the DFT code (8 atoms): 74 s on 16 vCPUs (AMD EPYC)."]}